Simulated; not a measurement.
{"property": "energy of slip along a plane", "host": "Mg", "host_structure": "hcp", "slip": "slip by 1/3[-1 2 -1 0] on (1 0 -1 1)", "series": ["The slip by 1/3[-1 2 -1 0] on (1 0 -1 1) in hcp crystals", "Slip in hcp Mg"], "definition": "It's the generalised stacking-fault energy: the excess over the perfect crystal, for each unit of area, as the crystal above a plane slips on that below. Its highest value is the unstable fault energy, and isn't a dislocation's Peierls barrier. On the straight path the atoms and the cell relax only along the normal. Its second half mirrors its first. On the free path they also relax sideways, at right angles to the vector. No atom relaxes along the vector, and the plane keeps its smallest cell, so a lower route may exist.", "method": "r²SCAN, with plane waves and PAW, in a leaning periodic cell of 18 atoms with no vacuum, and one slip plane in its 22 Å. The learned potential PET-MAD mapped 121 shifts, up to 1.1 Å to either side of the straight path. Its lowest route gave the free path's starts. The plane waves faded out smoothly about a cutoff of 300 eV, with Gaussian smearing of 0.2 eV, and energies are taken to zero width. It was relaxed on 18×9×3 k-points, and its energy is on 26×14×4 (generalised). The DFT code's search for lower electronic states ran on each final structure, and included magnetic ones. PBEsol, RPBE and LDA repeated the highest points as single points on r²SCAN's structures, at 300, 300 and 300 eV. The structures were scaled by 0.999 for PBEsol, 1.016 for RPBE and 0.986 for LDA, which brings the pure host to that functional's own volume. There is no spin–orbit coupling, and no vibration or temperature. Neighbours are listed out to 3.86 Å, or to 1.22 times the nearest one's distance if that is more.", "known_errors": "The energy of slip hasn't been checked against measurements. Cells half as long again moved six curves' tops by 0.3% on average. A search on a wider grid, with about four times the points, found no lower unbroken path for any of 20 curves drawn at random.", "geometry_r2SCAN": {"vector_in_the_printed_cells_ang": [-3.18, 0.0, 0.0], "its_length_ang": 3.18, "gap_between_the_atomic_planes_ang": 2.025}, "straight_path": {"highest_energy_mJ_per_m2": {"r2SCAN": 381, "PBEsol": 323, "RPBE": 297, "LDA": 328}, "agreement": "The methods agree on the sign. They span 84, or 25% of their mean size.", "its_share_of_the_vector": 0.5, "steepest_slope_r2SCAN_GPa": 3.86, "curve_r2SCAN": {"share_of_the_vector": [0.083, 0.167, 0.25, 0.333, 0.417, 0.5], "energy_mJ_per_m2": [37.3, 127, 228, 311, 363, 381], "restoring_stress_GPa": [2.65, 3.83, 3.6, 2.64, 1.34, 0.0], "expansion_along_the_normal_ang": [0.03, 0.1, 0.17, 0.24, 0.28, 0.3], "shortest_distance_across_the_plane_ang": ["Mg–Mg 3.07", "Mg–Mg 3.03", "Mg–Mg 3.01", "Mg–Mg 3.01", "Mg–Mg 3.01", "Mg–Mg 3.01"]}, "at_the_highest_point_r2SCAN": {"on_the_coarser_mesh_mJ_per_m2": 381, "nearest_inequivalent_atoms": [{"element": "Mg", "height_ang": -3.98, "neighbours_ang": "1 Mg at 3.078, 3 Mg at 3.162, 2 Mg at 3.173, 2 Mg at 3.180, 2 Mg at 3.191, 2 Mg at 3.244"}, {"element": "Mg", "height_ang": -3.6, "neighbours_ang": "2 Mg at 3.125, 1 Mg at 3.156, 3 Mg at 3.162, 2 Mg at 3.171, 2 Mg at 3.180, 2 Mg at 3.235"}, {"element": "Mg", "height_ang": -1.47, "neighbours_ang": "1 Mg at 3.010, 3 Mg at 3.147, 2 Mg at 3.180, 2 Mg at 3.235, 2 Mg at 3.244, 2 Mg at 3.627"}, {"element": "Mg", "height_ang": -1.25, "neighbours_ang": "1 Mg at 3.010, 1 Mg at 3.078, 1 Mg at 3.099, 2 Mg at 3.125, 3 Mg at 3.147, 2 Mg at 3.180"}], "cell_ang": [[3.18, 0.0, 0.0], [1.59, 5.846, 0.0], [0.0, -0.015, 22.165]], "atoms_ang": ["Mg 1.590 3.300 0.845", "Mg 3.180 0.593 1.252", "Mg 3.180 4.597 3.275", "Mg 1.590 1.890 3.682", "Mg 3.180 0.048 5.719", "Mg 3.180 3.188 6.099", "Mg 1.590 1.346 8.232", "Mg 1.590 4.486 8.455", "Mg 1.590 2.644 10.947", "Mg 1.590 5.783 11.171", "Mg 3.180 3.941 13.304", "Mg 1.590 1.234 13.684", "Mg 1.590 5.239 15.721", "Mg 3.180 2.532 16.128", "Mg 1.590 0.690 18.151", "Mg 1.590 3.829 18.558", "Mg 3.180 1.987 20.582", "Mg 3.180 5.127 20.986"]}}, "free_path": {"highest_energy_mJ_per_m2": {"r2SCAN": 344, "PBEsol": 291, "RPBE": 267, "LDA": 295}, "agreement": "The methods agree on the sign. They span 77, or 26% of their mean size.", "its_share_of_the_vector": 0.5, "curve_r2SCAN": {"share_of_the_vector": [0.083, 0.167, 0.25, 0.333, 0.417, 0.5, 0.583, 0.667, 0.75, 0.833, 0.917], "energy_mJ_per_m2": [37.0, 124, 217, 288, 330, 344, 330, 288, 217, 124, 37.0], "restoring_stress_GPa": [2.63, 3.66, 3.23, 2.15, 1.01, 0.0, -1.01, -2.15, -3.23, -3.66, -2.63], "expansion_along_the_normal_ang": [0.03, 0.09, 0.17, 0.23, 0.26, 0.28, 0.26, 0.23, 0.17, 0.1, 0.03], "move_to_the_side_ang": [-0.02, -0.07, -0.15, -0.23, -0.28, -0.31, -0.28, -0.23, -0.14, -0.05, 0.0], "shortest_distance_across_the_plane_ang": ["Mg–Mg 3.06", "Mg–Mg 3.01", "Mg–Mg 2.98", "Mg–Mg 2.97", "Mg–Mg 2.97", "Mg–Mg 2.97", "Mg–Mg 2.97", "Mg–Mg 2.97", "Mg–Mg 2.99", "Mg–Mg 3.01", "Mg–Mg 3.06"]}, "at_the_highest_point_r2SCAN": {"on_the_coarser_mesh_mJ_per_m2": 343, "nearest_inequivalent_atoms": [{"element": "Mg", "height_ang": -3.96, "neighbours_ang": "1 Mg at 3.048, 1 Mg at 3.113, 2 Mg at 3.170, 2 Mg at 3.180, 2 Mg at 3.197, 2 Mg at 3.205, 2 Mg at 3.285"}, {"element": "Mg", "height_ang": -3.59, "neighbours_ang": "3 Mg at 3.115, 3 Mg at 3.167, 2 Mg at 3.180, 2 Mg at 3.205, 2 Mg at 3.251"}, {"element": "Mg", "height_ang": -1.4, "neighbours_ang": "1 Mg at 3.100, 3 Mg at 3.143, 2 Mg at 3.180, 2 Mg at 3.251, 2 Mg at 3.285, 2 Mg at 3.402"}, {"element": "Mg", "height_ang": -1.27, "neighbours_ang": "1 Mg at 2.969, 1 Mg at 3.048, 1 Mg at 3.099, 2 Mg at 3.116, 3 Mg at 3.143, 2 Mg at 3.180"}], "cell_ang": [[3.18, 0.0, 0.0], [1.59, 5.846, 0.0], [0.0, 0.292, 22.141]], "atoms_ang": ["Mg 1.590 3.254 0.860", "Mg 3.180 0.543 1.264", "Mg 3.180 4.552 3.296", "Mg 1.590 1.839 3.689", "Mg 1.590 5.863 5.739", "Mg 3.180 3.107 6.116", "Mg 1.590 1.308 8.307", "Mg 1.590 4.446 8.437", "Mg 1.590 2.896 10.969", "Mg 3.180 0.187 11.098", "Mg 3.180 4.235 13.290", "Mg 1.590 1.478 13.667", "Mg 1.590 5.503 15.717", "Mg 3.180 2.790 16.110", "Mg 1.590 0.952 18.142", "Mg 1.590 4.088 18.546", "Mg 3.180 2.247 20.573", "Mg 3.180 5.387 20.974"]}}, "perfect_crystal_r2SCAN": {"space_group": "P6_3/mmc (194)", "unstrained_cell_to_which_the_indices_refer": {"a_ang": 3.18, "b_ang": 3.18, "c_ang": 5.157, "alpha": 90.0, "beta": 90.0, "gamma": 120.0}, "bulk_modulus_at_fixed_shape_and_sites_GPa": 40, "atoms": [{"element": "Mg", "neighbours_ang": "6 Mg at 3.166, 6 Mg at 3.180"}]}, "run_times": ["r²SCAN relaxation of the perfect crystal, in the DFT code (2 atoms): 12 s on 8 vCPUs (AMD EPYC).", "a search of paths of slip on the learned potential PET-MAD (10 atoms): 26 s on 16 vCPUs (AMD EPYC).", "r²SCAN single points of the perfect crystal, in the DFT code (18 atoms): 252 s on 8 vCPUs (AMD EPYC 9755).", "r²SCAN relaxations and single points along a slip, in the DFT code, 18 runs (18 atoms): 190 to 527 s each on 16 vCPUs (AMD EPYC 9755, Intel Xeon 6975P-C).", "PBEsol search for the perfect crystal's volume, in the DFT code (2 atoms): 4 s on 8 vCPUs (AMD EPYC).", "PBEsol single points on r²SCAN's structures, in the DFT code (18 atoms): 243 s on 16 vCPUs (AMD EPYC 9755).", "RPBE search for the perfect crystal's volume, in the DFT code (2 atoms): 5 s on 8 vCPUs (AMD EPYC).", "RPBE single points on r²SCAN's structures, in the DFT code (18 atoms): 257 s on 16 vCPUs (AMD EPYC 9755).", "LDA search for the perfect crystal's volume, in the DFT code (2 atoms): 5 s on 8 vCPUs (AMD EPYC).", "LDA single points on r²SCAN's structures, in the DFT code (18 atoms): 295 s on 16 vCPUs (AMD EPYC 9755)."]}